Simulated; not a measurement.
{"series": "Wet etching of Zr(OH)₃–OZr(OH)₃ by OH⁻", "what_changes": "the number of explicit waters", "about": "These values are gathered from the members' own records, and the series may have further members that aren't given here. A pair of members is compared in the methods that have both. The methods disagree on it if two put it in opposite orders, each by more than any stated margin, and it's otherwise too close to tell if one is within that margin. Signs are counted likewise. A percentage is null where the mean size is within the margin. Agreement between methods doesn't show that they're right.", "quantities": [{"quantity": "the free-energy barrier at 25 °C, in kJ/mol, as the largest rise from the separate reactants, their complex or an intermediate", "methods_and_checks": ["Each cluster is a free molecule, whose name gives the bond that breaks after a dash, or as atoms 1 and 2 of its SMILES, and one step's rate isn't a film's etch rate. The functionals' values are def2-TZVPD single points by PySCF 2.15.1, in SMD water unless another continuum is named, on B3LYP-D4's structures, which a learned potential proposed, and with B3LYP-D4's vibrations. Any CCSD(T) is Psi4 1.11's DLPNO, with MP2's correction to the basis limit and ωB97M-V's solvation. The separate reactants are the cluster alone, and the etchant with its waters, each at 1 mol/L but for water, which is pure. Every method's barrier is along the path whose top is the lowest found by ωB97M-V, though it may start from a minimum beside that path, and every method's highest free energy is on that same path, which needn't be the lowest by the other methods. These calculations missed their check against measurements. ωB97M-V's barriers are 13 kJ/mol (17%) off on average for molecules in water, and order 49 of 53 clearly different pairs rightly, but its differences are about as far off as the measured ones are large. Against films' etch rates it's 27 kJ/mol (30%) off for Si, Ge and their compounds, and 44 (54%) too low for metals' oxides. It orders only 24 of 35 clear pairs of films rightly, and wrongly makes nitride faster than silica in dilute HF, and Ge slower than Si in H₂O₂.", "A metal starts with at most four neighbours here, fewer than it has in many solids, and so may react far more easily than its film. Its levels include its uptake of water, which is taken to be fast, so they aren't like for like with a nonmetal's. It can take up only the case's own few waters, which it shares with any second metal, so it may still have too few.", {"for": ["no further water molecules", "1 further water molecule"], "about": "The continuum alone hydrates a small ion too weakly, so with few waters the separate reactants lie too high, by tens of kJ/mol where there are none, and the levels above them are too low. The barrier can still be much higher, with so little water to carry a proton or hydrate the group that leaves."}, "Water's own path also runs in such a bath, so a barrier above water's doesn't mean that this etchant slows the step."], "members": [{"member": "no further water molecules", "note": "Hydrolysis.", "ωB97M-V": 82.6, "PBE0-D3(BJ)": 72.7, "r²SCAN-D4": 74.7, "LC-ωPBE-D3(BJ)": 82.3, "ωB97M-V in C-PCM": 107.3}, {"member": "1 further water molecule", "note": "Hydrolysis.", "ωB97M-V": 56.5, "PBE0-D3(BJ)": 49.8, "r²SCAN-D4": 52.1, "LC-ωPBE-D3(BJ)": 55.5, "ωB97M-V in C-PCM": 72.4}, {"member": "2 further water molecules", "note": "Hydrolysis.", "ωB97M-V": 47.6, "PBE0-D3(BJ)": 40.8, "r²SCAN-D4": 41.9, "LC-ωPBE-D3(BJ)": 47.4, "ωB97M-V in C-PCM": 68.9}, {"member": "3 further water molecules", "note": "Hydrolysis.", "ωB97M-V": 47.3, "PBE0-D3(BJ)": 40.9, "r²SCAN-D4": 42.3, "LC-ωPBE-D3(BJ)": 47.7, "ωB97M-V in C-PCM": 49.0}, {"member": "4 further water molecules", "note": "Hydrolysis.", "ωB97M-V": 45.8, "PBE0-D3(BJ)": 36.8, "r²SCAN-D4": 39.2, "LC-ωPBE-D3(BJ)": 45.1, "ωB97M-V in C-PCM": 43.8}, {"member": "6 further water molecules", "note": "Hydrolysis. Its record lists a doubt.", "ωB97M-V": 47.9, "PBE0-D3(BJ)": 37.3, "r²SCAN-D4": 41.5, "LC-ωPBE-D3(BJ)": 44.3, "ωB97M-V in C-PCM": 52.6}], "agreement": {"margin": 4.0, "all methods": {"on_each_member's_sign": {"agree": 6, "disagree": 0}, "on_each_pair's_order": {"agree": 8, "disagree": 0, "too_close_to_tell": 7}}, "PBE0-D3(BJ) against ωB97M-V": {"on_each_member's_sign": {"agree": 6, "disagree": 0}, "on_each_pair's_order": {"agree": 9, "disagree": 0, "too_close_to_tell": 6}, "mean_difference": -8.23, "mean_absolute_difference_as_percent_of_the_mean_size": 15.1, "mean_absolute_difference_in_changes_between_members_as_percent_of_their_mean_size": 15.5}, "r²SCAN-D4 against ωB97M-V": {"on_each_member's_sign": {"agree": 6, "disagree": 0}, "on_each_pair's_order": {"agree": 9, "disagree": 0, "too_close_to_tell": 6}, "mean_difference": -6.0, "mean_absolute_difference_as_percent_of_the_mean_size": 11.0, "mean_absolute_difference_in_changes_between_members_as_percent_of_their_mean_size": 10.9}, "LC-ωPBE-D3(BJ) against ωB97M-V": {"on_each_member's_sign": {"agree": 6, "disagree": 0}, "on_each_pair's_order": {"agree": 9, "disagree": 0, "too_close_to_tell": 6}, "mean_difference": -0.9, "mean_absolute_difference_as_percent_of_the_mean_size": 1.9, "mean_absolute_difference_in_changes_between_members_as_percent_of_their_mean_size": 10.8}, "ωB97M-V in C-PCM against ωB97M-V": {"on_each_member's_sign": {"agree": 6, "disagree": 0}, "on_each_pair's_order": {"agree": 8, "disagree": 0, "too_close_to_tell": 7}, "mean_difference": 11.1, "mean_absolute_difference_as_percent_of_the_mean_size": 21.5, "mean_absolute_difference_in_changes_between_members_as_percent_of_their_mean_size": 96.0}}}, {"quantity": "the path's highest free energy above the separate reactants at 25 °C, in kJ/mol", "methods_and_checks": ["Each cluster is a free molecule, whose name gives the bond that breaks after a dash, or as atoms 1 and 2 of its SMILES, and one step's rate isn't a film's etch rate. The functionals' values are def2-TZVPD single points by PySCF 2.15.1, in SMD water unless another continuum is named, on B3LYP-D4's structures, which a learned potential proposed, and with B3LYP-D4's vibrations. Any CCSD(T) is Psi4 1.11's DLPNO, with MP2's correction to the basis limit and ωB97M-V's solvation. The separate reactants are the cluster alone, and the etchant with its waters, each at 1 mol/L but for water, which is pure. Every method's barrier is along the path whose top is the lowest found by ωB97M-V, though it may start from a minimum beside that path, and every method's highest free energy is on that same path, which needn't be the lowest by the other methods. These calculations missed their check against measurements. ωB97M-V's barriers are 13 kJ/mol (17%) off on average for molecules in water, and order 49 of 53 clearly different pairs rightly, but its differences are about as far off as the measured ones are large. Against films' etch rates it's 27 kJ/mol (30%) off for Si, Ge and their compounds, and 44 (54%) too low for metals' oxides. It orders only 24 of 35 clear pairs of films rightly, and wrongly makes nitride faster than silica in dilute HF, and Ge slower than Si in H₂O₂.", "A metal starts with at most four neighbours here, fewer than it has in many solids, and so may react far more easily than its film. Its levels include its uptake of water, which is taken to be fast, so they aren't like for like with a nonmetal's. It can take up only the case's own few waters, which it shares with any second metal, so it may still have too few.", {"for": ["no further water molecules", "1 further water molecule"], "about": "The continuum alone hydrates a small ion too weakly, so with few waters the separate reactants lie too high, by tens of kJ/mol where there are none, and the levels above them are too low. The barrier can still be much higher, with so little water to carry a proton or hydrate the group that leaves."}, "Water's own path also runs in such a bath, so a barrier above water's doesn't mean that this etchant slows the step."], "members": [{"member": "no further water molecules", "ωB97M-V": -8.2, "PBE0-D3(BJ)": -13.1, "r²SCAN-D4": -21.3, "LC-ωPBE-D3(BJ)": -3.8, "ωB97M-V in C-PCM": -35.3}, {"member": "1 further water molecule", "ωB97M-V": -38.8, "PBE0-D3(BJ)": -30.0, "r²SCAN-D4": -41.3, "LC-ωPBE-D3(BJ)": -32.7, "ωB97M-V in C-PCM": -77.5}, {"member": "2 further water molecules", "ωB97M-V": -52.3, "PBE0-D3(BJ)": -31.6, "r²SCAN-D4": -48.8, "LC-ωPBE-D3(BJ)": -43.4, "ωB97M-V in C-PCM": -83.6}, {"member": "3 further water molecules", "ωB97M-V": -71.8, "PBE0-D3(BJ)": -43.0, "r²SCAN-D4": -66.1, "LC-ωPBE-D3(BJ)": -62.0, "ωB97M-V in C-PCM": -123.4}, {"member": "4 further water molecules", "ωB97M-V": -73.2, "PBE0-D3(BJ)": -47.9, "r²SCAN-D4": -68.4, "LC-ωPBE-D3(BJ)": -65.4, "ωB97M-V in C-PCM": -129.4}, {"member": "6 further water molecules", "ωB97M-V": -78.8, "PBE0-D3(BJ)": -54.4, "r²SCAN-D4": -75.3, "LC-ωPBE-D3(BJ)": -71.8, "ωB97M-V in C-PCM": -133.3}], "agreement": {"margin": 4.0, "all methods": {"on_each_member's_sign": {"agree": 5, "disagree": 0, "too_close_to_tell": 1}, "on_each_pair's_order": {"agree": 12, "disagree": 0, "too_close_to_tell": 3}}, "PBE0-D3(BJ) against ωB97M-V": {"on_each_member's_sign": {"agree": 6, "disagree": 0}, "on_each_pair's_order": {"agree": 13, "disagree": 0, "too_close_to_tell": 2}, "mean_difference": 17.2, "mean_absolute_difference_as_percent_of_the_mean_size": 34.9, "mean_absolute_difference_in_changes_between_members_as_percent_of_their_mean_size": 46.6}, "r²SCAN-D4 against ωB97M-V": {"on_each_member's_sign": {"agree": 6, "disagree": 0}, "on_each_pair's_order": {"agree": 14, "disagree": 0, "too_close_to_tell": 1}, "mean_difference": 0.317, "mean_absolute_difference_as_percent_of_the_mean_size": 10.2, "mean_absolute_difference_in_changes_between_members_as_percent_of_their_mean_size": 24.4}, "LC-ωPBE-D3(BJ) against ωB97M-V": {"on_each_member's_sign": {"agree": 5, "disagree": 0, "too_close_to_tell": 1}, "on_each_pair's_order": {"agree": 14, "disagree": 0, "too_close_to_tell": 1}, "mean_difference": 7.33, "mean_absolute_difference_as_percent_of_the_mean_size": 13.6, "mean_absolute_difference_in_changes_between_members_as_percent_of_their_mean_size": 7.6}, "ωB97M-V in C-PCM against ωB97M-V": {"on_each_member's_sign": {"agree": 6, "disagree": 0}, "on_each_pair's_order": {"agree": 13, "disagree": 0, "too_close_to_tell": 2}, "mean_difference": -43.2, "mean_absolute_difference_as_percent_of_the_mean_size": 80.3, "mean_absolute_difference_in_changes_between_members_as_percent_of_their_mean_size": 47.9}}}]}